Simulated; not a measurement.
{"formula": "Li2P3", "space_group": "C2/m", "property": "band gap", "method": {"name": "HSE06, without phonons or spin–orbit coupling, but for the values that name the coupling", "program": "dft", "known_error": "In our tests on 150 semiconductors to which it gave 1 to 4 eV, HSE06 missed the measured gap by 0.3 eV on average, and was up to about 1 eV too narrow in ionic ones."}, "notes": ["HSE06's band edges were sought on its k-mesh, at points where the ground state's bands lie at or near their edges, and where its own levels pointed to a narrower gap. So a place that symmetry doesn't fix is usually taken from those bands, and is only rough.", "Coordinates of k are in the reciprocal axes of the conventional cell."], "values": {"band_gap_eV": 1.46, "gap_type": "indirect", "valence_top_at": "near k = (0.1, 0.25, −0.46)", "conduction_bottom_at": "near k = (0.16, 0, −0.38)", "least_direct_gap_eV": 1.52, "least_direct_gap_at": "near k = (0.12, 0, −0.4)", "band_gap_with_spin_orbit_eV": 1.46}, "structure": {"cell": {"a": 5.937, "b": 14.093, "c": 4.523, "beta": 113.98}, "sites": [["Li", "4g", 0, 0.0922, 0], ["Li", "4h", 0, 0.2579, 0.5], ["P", "4i", 0.315, 0, 0.5091], ["P", "8j", 0.1761, 0.3712, 0.2125]], "relaxed_in": "r²SCAN", "starting_structure": "a guess, made by putting other elements into another crystal's structure, and relaxing or resizing it with learned potentials"}, "ground_state": {"method": "r²SCAN", "program": "dft", "energy_above_hull_meV_per_atom": 8, "band_gap_eV": 1.07, "magnetic_order": "none"}, "notes_on_the_results": {"notes": ["At their nearest, the two edges' k-points lie 0.19 Å⁻¹ apart.", "Spin–orbit coupling doesn't change the gap in r²SCAN on this structure, and so is taken not to change HSE06's."]}, "run_times": {"this_property": ["HSE06 single point with band energies (10 atoms, 90 k-points, bands at 7 k-points): 12 s on 16 vCPUs (AMD EPYC).", "r²SCAN+SOC single point with band energies (10 atoms, 63 k-points, with a search for the band edges over many further k-points): 7 s on 16 vCPUs (AMD EPYC).", "Together these used 5.1 vCPU-minutes.", "Of these, the runs added for a study of the band edges with spin–orbit coupling (methods run: r²SCAN+SOC) used 1.9 vCPU-minutes.", "A calculation may also rest on runs that weren't added for it."]}}